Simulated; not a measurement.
{"film": "amorphous In–Ga–Zn oxide (In:Ga:Zn = 3:1:2)", "defect": "an oxygen vacancy", "series": "Oxygen vacancies in amorphous In–Ga–Zn oxide (In:Ga:Zn = 3:1:2), from site to site", "method": "Plane-wave PAW DFT in our DFT code, at the one k-point (¼, ¼, ¼) and at the film's own fixed lattice. r²SCAN found the structures, with the middle of a smooth cutoff at 330 eV in the searches and then at 540 eV. HSE06, DD-PBE0 and HISS are single points at those structures, at 510 eV. DD-PBE0 has 1/ε∞ = 0.26 of exact exchange, by the film's calculated ε∞, and HISS is a double range-separated hybrid. An even number of electrons was relaxed without spin, and then tested for a lower magnetic state in r²SCAN, but in the hybrids only at saddles with a narrow gap. \"HSE06, relaxed\" is no single point, but has each structure converged again in HSE06. At each charge DFT relaxed starting structures about the site, and for a full shell that stayed there a learned potential proposed more. The lowest form at the site was taken, which needn't be the lowest in the cell. Where hops were searched, it then settled, step by step, into any lower minimum that it reaches with its electrons kept, either over less than 0.2 eV or, if that minimum is no hop away, by a way no higher than its lowest hop. Values are for the settled form unless they say otherwise. A vacancy lies at that O site of the perfect film which is left over when all O are matched to those by the least movement, so it can move while trapped electrons stay on some of the same metals. An ionised one often settles at another site, and its main level then includes that move. Annealing, which wasn't done, would let an ionised one find lower sites and the glass close up further about it, and so raise its levels. A hop moves an O or H by over 1.5 Å to another site, or changes what an H is bonded to. It keeps any trapped electrons at every minimum and saddle on its way, and in r²SCAN has a barrier back of at least 0.15 eV. Its barrier is r²SCAN's highest saddle over the start, with no zero-point energy or correction for images. Where it has several, those within 0.1 eV of that one were tested too, and some lower ones, as where its prefactor is large. Its rate adds the waiting time over any of them that lengthens the wait by a quarter or more in some method. An untested one may still be the slowest. A rate is along that one way, and counts no time in any minimum but the start. A hop's end may fall further. A single hop may be undone, so these aren't the activation energies of diffusion. Climbing-image nudged elastic bands (NEBs) ran towards the likeliest neighbouring minima. A saddle was sought at each hump, and any that converged was relaxed down both sides, until saddles, or NEBs with no hump, joined the two ends, or a few rounds had run. The lowest hops found are given, with each sort of end in turn. Rates are from harmonic transition-state theory with quantum modes and no thermal expansion, times Skodje and Truhlar's tunnelling factor for a parabolic barrier. A prefactor is one saddle's rate divided by exp(−barrier/kT), so it includes the zero-point energy, which the barrier leaves out. Every method's rate has r²SCAN's prefactor, in which any other mode within 15 cm⁻¹ of zero counts as 15. The modes are the whole cell's, at the lower cutoff. Structures and charges are r²SCAN's. In, Ga and Zn count as bonded to O within 2.65, 2.35 and 2.5 Å, and to H within 2.45, 2.2 and 2.25. A bond to O is broken or made if it passes that by 0.15 Å on both sides. Coordinates are in Å from the O, the vacant site, the H or the middle of two H.", "film's_making": "The film is modelled by 7 cubic, periodic and stoichiometric cells of 168 atoms, with no surface and no hydrogen of their own. A learned potential cooled each from a melt, at 10 K/ps from 1,900 to 700 K, at no pressure. 1 more of this film's cells was dropped for beginning to crystallise. r²SCAN relaxed the cells to zero pressure, though a cube keeps a shear stress of about 1 GPa, and aged them: it put a vacancy (neutral, and +2) or a proton at each O, or a hydride beside each metal atom, relaxed, undid that and relaxed again, and kept any form that was over 0.04 eV lower with no O–O or metal–metal bond. A wider search can still find lower ones. A sputtered or ALD film isn't made so, and its structure may differ.", "known_errors": "At 34 sites r²SCAN's search was repeated with twice the effort and another seed. Of their 50 lowest barriers, 37 stayed within 0.05 eV. The rest moved by a median of 24%, and three several-fold, mostly as the defect began in another form. At the full cutoff and with opposite finite differences, 12 hops' r²SCAN prefactors moved by 0.08 of a decade (root mean square; 20%), but the harmonic approximation itself wasn't tested. Converged again in cells eight times as large, in r²SCAN at the lower cutoff, 61 barriers moved by 0.10 eV (root mean square; 12% of their mean), and most where the defect rearranges the film widely. Nine more had saddles whose filled level lay over r²SCAN's conduction edge or within 0.3 eV of it, and at least four of those ionised. Even with their electrons kept at the defect, the nine fell by 25% on average (17% in HSE06 at those structures), and two by over 75%. At the same structures, 31 r²SCAN barriers differed in VASP by 0.05 eV (root mean square; 6%). Against the RPA at the same structures, 36 barriers of defects with H were on average 12% lower in r²SCAN, and 7 to 8% in HSE06 and DD-PBE0, while HISS's scattered by 12%. For 24 of bare vacancies, the root mean square difference was 5% in HSE06 and DD-PBE0, 10% in r²SCAN and 14% in HISS. ", "lab_check": "We found no measured barrier or rate that is known to be this defect's, so these values are unchecked. Models of films' anneals and transistors' drift that were built on like calculations have missed their tests against measurements.", "cell": {"atoms": "In36 Ga12 Zn24 O96", "side_Å": 12.87, "film's_density_g/cm³": 6.19}, "site": "cell 2, site 148 (In2Ga), an O that was chosen at random, apart from its cell's others, but its defect then led to a lower form of the cell, in which it needn't be a typical one", "charges": [{"charge": "+2", "start": {"vacant_O_site_in_the_perfect_film": {"its_metals_(and_how_many_O_each_has)": "Ga at 1.82 Å (4 O), In at 2.11 Å (5 O), In at 2.13 Å (6 O)", "Bader_charge_e": -1.3, "electron's_potential_energy_over_the_mean_at_O_eV": -0.03}}, "search": "14 relaxations at neighbouring places, 38 NEBs and 30 saddles", "hops": [{"hop": "the vacancy moves", "saddles_on_the_way": 3, "at_the_highest": "a rearrangement on the way", "film's_change": {"furthest_move": "O by 2.28 Å", "move_over_0.5_Å": "7 O, 1 Zn and 1 In", "bonds_broken": "6 In–O, 3 Ga–O and 3 Zn–O", "bonds_made": "4 In–O and 5 Zn–O"}, "saddle": {"its_unstable_mode_moves_most": "O", "moving_O's_metals": "Ga at 1.84 Å (4 O), Zn at 1.97 Å (4 O), Zn at 2.08 Å (5 O)", "atoms_within_3.5_Å_of_the_moving_O_xyz": "O 0.00 0.00 0.00; Ga -0.81 1.65 -0.11; Zn 1.87 0.15 -0.58; Zn -0.12 0.15 2.07; Ga -0.31 -2.21 -0.80; O 1.70 -1.87 -0.76; O -2.42 1.29 -0.97; O -2.02 -0.59 2.03; O -1.16 2.19 1.64; O 1.75 -0.95 2.22; O -2.22 -1.79 -0.95; O -0.01 2.76 -1.42; In -2.02 -0.23 -2.42; O 2.86 1.18 0.77; Zn 1.56 -2.53 1.15; O -0.36 -3.09 0.90; O 2.43 1.13 -2.11", "imaginary_wavenumber_cm⁻¹": 85}, "end": {"metals_about_the_emptied_site": "InGaZn"}, "end_over_the_start_eV": {"r²SCAN": 0.65, "HSE06": 0.53, "DD-PBE0": 0.53, "HISS": 0.44, "HSE06, relaxed": 0.52}, "barrier_eV": {"r²SCAN": 0.85, "HSE06": 0.8, "DD-PBE0": 0.8, "HISS": 0.86, "HSE06, relaxed": 0.79}, "barrier's_range_across_methods": {"eV": 0.06, "percent_of_their_mean": 8}, "zero-point_change_eV": -0.01, "rates": {"100 °C": {"prefactor_THz": 17.0, "log10_of_the_rate_per_second": {"r²SCAN": 1.7, "HSE06": 2.5, "DD-PBE0": 2.4, "HISS": 1.7, "HSE06, relaxed": 2.5}, "range_in_decades": 0.9}, "250 °C": {"prefactor_THz": 18.0, "log10_of_the_rate_per_second": {"r²SCAN": 5.0, "HSE06": 5.6, "DD-PBE0": 5.5, "HISS": 5.0, "HSE06, relaxed": 5.6}, "range_in_decades": 0.6}, "400 °C": {"prefactor_THz": 18.0, "log10_of_the_rate_per_second": {"r²SCAN": 6.9, "HSE06": 7.3, "DD-PBE0": 7.2, "HISS": 6.8, "HSE06, relaxed": 7.3}, "range_in_decades": 0.5}}}, {"hop": "the vacancy moves", "saddles_on_the_way": 3, "at_the_highest": "a rearrangement on the way", "film's_change": {"furthest_move": "O by 2.37 Å", "move_over_0.5_Å": "9 O, 2 Ga, 1 In and 3 Zn", "bonds_broken": "4 In–O, 4 Ga–O and 5 Zn–O", "bonds_made": "4 In–O, 2 Ga–O and 4 Zn–O"}, "saddle": {"its_unstable_mode_moves_most": "O", "moving_O's_metals": "Ga at 1.87 Å (4 O), Zn at 2.06 Å (4 O), In at 2.11 Å (5 O)", "atoms_within_3.5_Å_of_the_moving_O_xyz": "O 0.00 0.00 0.00; Ga 0.28 0.00 1.85; Zn -1.49 -1.37 -0.34; In -0.41 1.05 -1.78; Ga 2.47 -0.44 -0.04; O 2.07 0.44 1.58; O -1.51 -0.81 -2.16; O 0.57 -1.81 2.17; O 0.64 2.81 -1.17; O -0.51 -3.14 -0.42; O -2.40 -1.74 1.24; In -0.35 3.18 0.62; O 2.96 0.82 -1.26; O -2.13 2.24 -1.49; O -0.58 0.63 3.33", "imaginary_wavenumber_cm⁻¹": 85}, "end": {"metals_about_the_emptied_site": "In2GaZn"}, "end_over_the_start_eV": {"r²SCAN": 0.89, "HSE06": 0.85, "DD-PBE0": 0.84, "HISS": 0.69}, "barrier_eV": {"r²SCAN": 1.14, "HSE06": 1.09, "DD-PBE0": 1.09, "HISS": 1.0, "HSE06, relaxed": 1.07}, "barrier's_range_across_methods": {"eV": 0.13, "percent_of_their_mean": 12}, "zero-point_change_eV": 0.02, "other_saddles_that_slow_it": [{"over_r²SCAN's_highest_eV": {"r²SCAN": -0.04, "HSE06": 0.06, "DD-PBE0": 0.07, "HISS": 0.2}, "imaginary_wavenumber_cm⁻¹": 125, "zero-point_change_eV": -0.03, "prefactor_THz": {"100 °C": 93.0, "250 °C": 91.0, "400 °C": 90.0}}], "rates": {"100 °C": {"prefactor_THz": 8.9, "log10_of_the_rate_per_second": {"r²SCAN": -2.4, "HSE06": -2.0, "DD-PBE0": -2.0, "HISS": -2.3, "HSE06, relaxed": -1.7}, "range_in_decades": 0.7}, "250 °C": {"prefactor_THz": 11.0, "log10_of_the_rate_per_second": {"r²SCAN": 2.1, "HSE06": 2.4, "DD-PBE0": 2.4, "HISS": 2.3, "HSE06, relaxed": 2.5}, "range_in_decades": 0.5}, "400 °C": {"prefactor_THz": 11.0, "log10_of_the_rate_per_second": {"r²SCAN": 4.5, "HSE06": 4.8, "DD-PBE0": 4.8, "HISS": 4.8, "HSE06, relaxed": 4.9}, "range_in_decades": 0.4}}, "notes": ["At the end, relaxing in HSE06 led to another structure, with a move of 0.6 Å, so that has no value.", "Its rates count the other saddle given too, while the barrier and the prefactor beside them are those of r²SCAN's highest alone. A height over it is from single points at both saddles, as the search left them, with spin tested only at a narrow gap. Relaxed HSE06 takes HSE06's."]}, {"hop": "the vacancy moves", "saddles_on_the_way": 2, "film's_change": {"furthest_move": "O by 3.07 Å", "move_over_0.5_Å": "6 O, 1 Ga, 1 In and 3 Zn", "bonds_broken": "5 In–O, 2 Ga–O and 5 Zn–O", "bonds_made": "4 In–O and 4 Zn–O"}, "saddle": {"its_unstable_mode_moves_most": "O", "moving_O's_metals": "Ga at 1.79 Å (4 O), In at 2.03 Å (5 O), Zn at 2.44 Å (5 O)", "atoms_within_3.5_Å_of_the_moving_O_xyz": "O 0.00 0.00 0.00; Ga 1.31 1.22 -0.05; In -0.13 -1.57 -1.28; Zn 0.90 -0.28 2.25; Ga -1.07 1.47 1.79; O -1.01 -0.29 2.36; O 0.77 1.90 1.58; O -2.11 -1.71 -0.50; O 1.78 -0.82 -1.99; O -1.92 2.10 0.27; Zn -2.91 0.23 -0.29; O 2.95 0.33 0.24; O 1.42 2.32 -1.49; O 1.14 -2.89 -0.14; In 2.92 -1.69 -0.36", "imaginary_wavenumber_cm⁻¹": 140}, "end": {"metals_about_the_emptied_site": "In3Zn"}, "end_over_the_start_eV": {"r²SCAN": 0.03, "HSE06": -0.01, "DD-PBE0": -0.02, "HISS": -0.18, "HSE06, relaxed": -0.05}, "barrier_eV": {"r²SCAN": 1.23, "HSE06": 1.23, "DD-PBE0": 1.23, "HISS": 1.19, "HSE06, relaxed": 1.2}, "barrier's_range_across_methods": {"eV": 0.05, "percent_of_their_mean": 4}, "zero-point_change_eV": 0.0, "rates": {"100 °C": {"prefactor_THz": 55.0, "log10_of_the_rate_per_second": {"r²SCAN": -2.9, "HSE06": -2.8, "DD-PBE0": -2.8, "HISS": -2.3, "HSE06, relaxed": -2.4}, "range_in_decades": 0.6}, "250 °C": {"prefactor_THz": 62.0, "log10_of_the_rate_per_second": {"r²SCAN": 1.9, "HSE06": 2.0, "DD-PBE0": 2.0, "HISS": 2.4, "HSE06, relaxed": 2.2}, "range_in_decades": 0.5}, "400 °C": {"prefactor_THz": 65.0, "log10_of_the_rate_per_second": {"r²SCAN": 4.6, "HSE06": 4.6, "DD-PBE0": 4.6, "HISS": 4.9, "HSE06, relaxed": 4.8}, "range_in_decades": 0.4}}}]}, {"charge": "0", "start": {"vacant_O_site_in_the_perfect_film": {"its_metals_(and_how_many_O_each_has)": "Ga at 1.82 Å (4 O), In at 2.11 Å (5 O), In at 2.13 Å (6 O)", "Bader_charge_e": -1.3, "electron's_potential_energy_over_the_mean_at_O_eV": -0.03}, "trapped_electrons": {"of_the_highest_filled_level": "In with 4 O has 23% (and gains 0.68 e), In with 5 O has 14% (and gains 0.39 e)", "closest_of_those_metals": "In–In at 3.03 Å, against 3.87 in the perfect film"}}, "search": "15 relaxations at neighbouring places, 11 NEBs and 13 saddles", "ionising": "It can give electrons to the conduction band. In r²SCAN the lowest such way found has its top 0.10 eV over the start. That is only an upper bound, and has no rate, since the band lies well over its true edge at this k-point.", "hops": "None with a converged saddle and its electrons trapped all the way was found within about 3.5 eV, which doesn't show that there is none."}], "note_on_the_runs": "A run of rough relaxations has up to four, with the time of all and the steps of the longest.", "run_times": ["rough r²SCAN relaxations of a search, in our DFT code, 8 runs (167 atoms): 171 to 430 s each on 8 vCPUs (AMD EPYC).", "rough r²SCAN bands, with their saddles and descents, in our DFT code, 49 runs (167 atoms): 151 to 2,347 s each on 8 vCPUs (AMD EPYC).", "r²SCAN saddle search and single point, in our DFT code, 4 runs (167 atoms): 192 to 429 s each on 8 vCPUs (AMD EPYC).", "single points in HSE06, DD-PBE0, HISS, with the search for lower states, in our DFT code, 6 runs (167 atoms): 38 to 52 s each on one H200.", "HSE06 saddle search and single point, in our DFT code, 3 runs (167 atoms): 32 to 35 s each on one H200.", "r²SCAN relaxation and single point, in our DFT code, 3 runs (167 atoms): 250 to 269 s each on 8 vCPUs (AMD EPYC).", "HSE06 relaxation and single point, in our DFT code, 3 runs (167 atoms): 20 to 24 s each on one H200.", "the whole cell's rough r²SCAN force constants, by finite differences, in our DFT code, 4 runs (167 atoms): 165 to 205 s each on one H200.", "the whole cell's rough r²SCAN force constants, by finite differences, in our DFT code, 3 runs (167 atoms): 193 to 212 s each on one H100.", "single points in r²SCAN, HSE06, DD-PBE0, HISS, with the search for lower states, in our DFT code, 5 runs (167 atoms): 40 to 74 s each on one H100."]}